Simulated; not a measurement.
{"formula": "CaPt2Ga", "space_group": "R-3m", "property": "orbital make-up of the electronic states", "method": {"name": "r²SCAN, with Löwdin's projections of the states", "program": "our DFT code", "known_error": "In our tests on 61 crystals, our DFT code and VASP agreed within 0.05 eV on a centre and 1 point on a share nine times in ten, but another choice of orbitals often changes a share by 10 to 60% of itself, and typically moves a centre by 0.1 eV, or by 0.3 for an early metal's d and 0.7 for a metal's p."}, "notes": ["Our DFT code projects the states on free atoms' orbitals, made orthogonal by Löwdin's method, and our own script averages over energy, so counts and shares are approximate.", "A shell's centre is the mean energy of the middle 80% of its filled states, over all its element's atoms, and its marks are the means around their 10% and 90% points. Its count includes its share of the bonds, so a formally empty shell has one too.", "Energies are from the Fermi level, and states are counted down to −12 eV, or −17 for Ga 4s and Ga 4p. A shell may have gaps between its marks, so its centre is a mean and needn't be a level. Weight in a distant band can pull a mark far out, and the centre too.", "Densities of states are of both spins, and are converged to about 5%, except beside narrow peaks and in dips. Those at the Fermi level are averaged over about 0.1 eV, so beside a steep edge they take in its tail.", "The rest of the states lies in shells that aren't named, such as most elements' outer s, or in no orbital, as between the atoms. Most metals' empty p shells aren't projected on, so their neighbours' counts and shares take in part of that weight.", "The empty d shell of Ca is projected on for the shares, and not for the counts.", "The d shell of Ca is wide enough to take in part of the neighbours' states, so its weight at the Fermi level can be too high.", "These states are calculated without spin–orbit coupling, which would split Pt 5d."], "values": {"filled_shells": {"Pt 5d": {"electrons_per_atom": 9.1, "centre_eV": -3.56, "lower_mark_eV": -5.5, "upper_mark_eV": -1.8}, "Ga 4s": {"electrons_per_atom": 1.3, "centre_eV": -7.17, "lower_mark_eV": -9.7, "upper_mark_eV": -1.5}, "Ga 4p": {"electrons_per_atom": 2.4, "centre_eV": -3.9, "lower_mark_eV": -7.1, "upper_mark_eV": -0.6}}, "states_at_the_fermi_level_per_eV_per_atom": 0.38, "mean_states_per_eV_per_atom_in_ranges_from_the_fermi_level": {"−1.5 to 0 eV": 0.38, "−0.3 to 0 eV": 0.37, "0 to 0.3 eV": 0.37, "0 to 1.5 eV": 0.37}, "shares_at_the_fermi_level_percent": {"Pt 5d": 31, "Ga 4p": 30, "Ca 3d": 15, "Ga 4s": 4, "the rest": 20}, "states_at_the_fermi_level_per_eV_per_atom_of_its_element": {"Ca 3d": 0.23, "Pt 5d": 0.23, "Ga 4s": 0.054, "Ga 4p": 0.46}}, "structure": {"cell": {"a": 5.578, "c": 24.171}, "sites": [["Ca", "3a", 0, 0, 0], ["Ca", "6c", 0, 0, 0.1397], ["Pt", "18h", 0.1655, 0.8345, 0.2515], ["Ga", "3b", 0, 0, 0.5], ["Ga", "6c", 0, 0, 0.3334]], "relaxed_in": "r²SCAN", "starting_structure": "a guess, made by putting other elements into another crystal's structure, and relaxing or resizing it with learned potentials"}, "ground_state": {"method": "r²SCAN", "program": "our DFT code", "energy_above_hull_meV_per_atom": 0, "magnetic_order": "none"}, "notes_on_the_results": {"notes": ["Within 1.5 eV of the Fermi level the density of states, per eV and atom and averaged over about 0.1 eV, is highest (0.59) at −1.10 eV. Within 1.5 eV of the Fermi level it is lowest (0.29) at +0.95 eV."]}, "run_times": {"this_property": ["Our DFT code, r²SCAN single point with density of states, 2 runs (12 atoms, 8×8×8 k-mesh, 14×14×14 k-mesh for the density of states): 44 to 45 s each on 16 vCPUs (AMD EPYC).", "Of these, the runs added for the analysis of the shells (methods run: r²SCAN) used 12 vCPU-minutes.", "Of these, the runs added for the analysis of the Fermi level (methods run: r²SCAN) used 12 vCPU-minutes.", "A calculation may also rest on runs that weren't added for it."]}}